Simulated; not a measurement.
{"material": "Cmcm Fe₃Al₂Si₄(001) on Pnma MoO₃(100)", "family": "metals on semiconductors and insulators", "design": {"substrate": "MoO3", "film": "Fe3Al2Si4", "fit": 1}, "method": "One abrupt interface between two stoichiometric slabs in vacuum, at 0 K, with the film strained to the substrate. Indices are on the axes of each space group's standard setting. Each crystal was relaxed beforehand in r²SCAN+rVV10 in VASP. The learned potential PET-MAD ranked its faces and endings, and with D3 chose the arrangement, and but for magnetic metals and some other magnets set the film's thinning and inner displacements and each slab's far face, which DFT holds as they are. r²SCAN+rVV10 in our DFT code (PAW, 480 eV, dipole correction) relaxed up to 6 Å on each side of the interface, and the same atoms of each slab alone, for up to three pairs of endings. The values are those of the pair with the highest work of separation less the cost of its two cuts, which is the potential's less what the bare slabs gain in DFT. Band edges are those of the unstrained bulk crystals in HSE06, plus any spin–orbit shift from r²SCAN in VASP, lined up by the atoms' potentials in each slab's middle, and followed to the interface along any field there.", "check_against_measurements": {"summary": "The barriers were compared with published measurements on 249 pairs, whatever face was measured and with a pair's two barriers related by its measured gap, and were 0.45 eV off for electrons and 0.53 for holes (root mean square), with the largest misses on wide gaps. Their differences between two substrates under one metal beat predicting none, though for electrons only narrowly without the gaps of over 5 eV, but those between two metals on one substrate didn't: they were 0.44 eV off against 0.38, though 70% of those measured at 0.2 eV or more had the right sign. The works were compared with those of 62 pairs, mostly from liquid drops on ceramics or glass and then raised by 28% (the median by which the solid metals' calculated surface energies exceed their liquids' measured surface tensions), and were 0.76 J/m² too high on average, most of all on nitrides, SiC and diamond, and their differences were worse than predicting none (1.04 against 0.54 J/m²). The dipole is unchecked. Where two metals' barriers were calculated to differ by 0.65 eV or more, the measured difference was typically a third of that, so a ranking of metals is the calculation's, and may not hold in real contacts. The 25 electron barriers that were calculated at 0.6 eV or less, with 1.5 eV or more for holes, were 0.5 eV too low on average. About a fifth of the library was added after this comparison: most of its magnets, ordered alloys and semimetals, every crystal of over 24 atoms, and those with Pr, Nd or a noble gas. Eleven electron barriers with those metals, seven of them Cr's, were then 0.77 eV off, or 0.43 without Cr on BN, which was 2.2 eV too low. Three more were stopped unfinished.", "properties": {"electron barrier": {"bar": "missed, with an error in a change of substrate of 0.63 eV, against a bar of 0.40 and 1.31 for predicting no change", "least_change_taken_as_resolved": "0.65 eV"}, "hole barrier": {"bar": "missed, with an error in a change of substrate of 0.80 eV, against a bar of 0.40 and 1.71 for predicting no change", "least_change_taken_as_resolved": "0.8 eV"}}, "failed": {"a barrier's change between two metals on one substrate": "an error of 0.44 eV, against a bar of 0.40 and 0.38 for predicting no change", "work of separation": "an error in a change of 1.04 J/m², against a bar of 0.45 and 0.54 for predicting no change"}}, "known_limit": "Against measurements of liquid metals on crystals with a gap, this method's works of separation did worse than predicting no change. They are those of ideal, clean faces, and can be many times the measured ones, above all on diamond, SiC and nitrides.", "warnings": ["Nothing tests how far the two crystals would react in time, or whether this interface could be grown. Other faces, endings or oxygen contents can give very different values."], "caution": "Some of these results are doubtful; see the notes after them.", "substrate": {"formula": "MoO3", "space_group": "Pnma", "lattice_lengths_A": [13.616, 3.687, 3.901], "face": "(100)", "cells_in_the_ending": 1, "outer_planes_before_relaxing": "O, MoO at 1.8 Å, O at 2.2 Å", "on_the_relaxed_bare_face": "each element's outermost atom lies at a depth of 0.0 Å for O and 1.7 Å for Mo", "hse06_gap_eV": 3.2, "r2scan_rvv10_gap_without_spin_orbit_coupling_eV": 2.25, "spin_orbit_coupling_included": true, "bare_ionisation_energy_eV": 9.57, "bare_electron_affinity_eV": 6.36}, "film": {"formula": "Fe3Al2Si4", "space_group": "Cmcm", "lattice_lengths_A": [3.621, 12.104, 9.961], "face": "(001)", "cells_in_the_ending": 1, "outer_planes_before_relaxing": "FeAl, FeSi₂ at 1.4 Å, FeAl at 2.7 Å", "on_the_relaxed_bare_face": "each element's outermost atom lies at a depth of 0.0 Å for Al, 0.4 Å for Fe and 1.1 Å for Si", "note": "The lattice lengths are the unstrained crystal's, and the bare levels the strained film's.", "bare_work_function_eV": 4.12}, "fit": "2 cells of Fe₃Al₂Si₄(001) on 3 of MoO₃(100), with [100] along [010], in 43.2 Å² and 126 atoms; the film is strained by +1.8% and −3.3% in the plane and +0.3% along its normal", "values": {"electron_barrier_eV": 0.29, "hole_barrier_eV": 2.91, "work_of_separation_J_per_m2": 2.05, "shortest_distance_across_A": 1.75, "interface_dipole_eV": -2.54}, "standard_errors": {"electron_barrier_eV": 0.2, "hole_barrier_eV": 0.2, "interface_dipole_eV": 0.2}, "definitions": {"electron_barrier_eV": "The substrate's conduction edge less the Fermi level.", "hole_barrier_eV": "The Fermi level less the substrate's valence edge.", "work_of_separation_J_per_m2": "The energy to part the interface into two relaxed slabs, with the film still strained.", "shortest_distance_across_A": "The shortest distance between an atom of the substrate and one of the film.", "interface_dipole_eV": "How far joining raises the film's levels against the substrate's, from where a common vacuum level puts them.", "standard_errors": "Rough allowances for tied endings, a field in a slab, charge in r²SCAN's bands or a semimetal's gap on the k-mesh. They aren't statistical, and leave out the method's own error."}, "search": ["the learned potential PET-MAD, with D3's dispersion, relaxed 48 placings of 3 pairs of endings, and has a work of separation of 2.15 J/m² for this one", "MoO₃ ends, before relaxing and in one cell of its face, in O, MoO at 1.8 Å, O at 2.2 Å", "Fe₃Al₂Si₄ ends, before relaxing and in one cell of its face, in FeAl, FeSi₂ at 1.4 Å, FeAl at 2.7 Å"], "other_endings": ["in the same DFT with Fe₃Al₂Si₄ ending in Si, FeAl at 1.0 Å, FeSi₂ at 2.4 Å (the cut goes through a plane of Si₂, and leaves it partly filled, with Si), which ranks 0.44 J/m² behind: electron barrier 0.21 eV, hole barrier 2.99 eV, dipole −1.39 eV and work of separation 1.77 J/m², with a bare work function of 5.19 eV for Fe₃Al₂Si₄ and Si–O nearest across (its joined cell's furthest atom, of O, moved 1.00 Å; less sure, for charge in r²SCAN's own bands)", "in the same DFT with Fe₃Al₂Si₄ ending in Si₂, FeAl at 1.3 Å, FeSi₂ at 2.6 Å, which ranks 0.45 J/m² behind: electron barrier 0.29 eV, hole barrier 2.91 eV, dipole −2.09 eV and work of separation 1.65 J/m², with a bare work function of 4.57 eV for Fe₃Al₂Si₄ and Si–O nearest across (its joined cell's furthest atom, of Si, moved 0.71 Å; less sure, for charge in r²SCAN's own bands)"], "bonding": "shortest distance across 1.75 Å (Fe–O, the film's atom first); contacts within 1.17 times their covalent radii and 0.7 Å of both atoms' shortest: Fe–O 4.6 per nm² at 1.75–1.95 Å, Al–O 4.6 per nm² at 1.76–1.80 Å", "structure": {"cell_A": [[3.687, 0.0, 0.0], [0.0, 11.704, 0.0], [0.0, 0.0, 50.4]], "symbols": "O Mo O O O O Mo O O Mo O O O O Mo O O Mo O O O O Mo O O Mo O O O O Mo O O Mo O O O O Mo O O Mo O O O O Mo O O Mo O O O O Mo O O Mo O O O O Mo O O Mo O O O O Mo O Si Si Al Fe Fe Si Si Fe Al Si Si Al Fe Fe Si Si Fe Al Si Si Al Fe Fe Si Si Fe Al Si Si Al Fe Fe Si Si Fe Al Si Si Al Fe Fe Si Si Fe Al Si Si Al Fe Fe Si Si Fe Al", "substrate_atoms": 72, "positions_from_the_learned_potential_A": [[0.92, 0.11, 7.68], [0.92, 0.28, 9.33], [0.92, 2.02, 9.55], [2.76, 11.69, 9.87], [0.92, 3.9, 11.71], [2.76, 1.88, 12.01], [2.76, 3.61, 12.24], [2.77, 3.77, 13.9], [0.92, 1.82, 14.5], [0.92, 1.65, 16.17], [0.92, 3.82, 16.39], [2.77, 1.95, 16.7], [0.92, 1.95, 18.52], [2.77, 0.08, 18.82], [2.77, 2.25, 19.05], [2.77, 2.08, 20.71], [0.92, 0.13, 21.31], [0.88, 0.3, 22.96], [0.89, 2.05, 23.2], [2.72, 11.69, 23.56], [0.88, 3.97, 25.28], [2.74, 1.89, 25.53], [2.73, 3.62, 25.65], [2.46, 3.71, 27.43], [0.92, 4.01, 7.68], [0.92, 4.18, 9.33], [0.92, 5.92, 9.55], [2.76, 3.89, 9.87], [0.92, 7.8, 11.71], [2.76, 5.78, 12.01], [2.76, 7.51, 12.24], [2.77, 7.67, 13.9], [0.92, 5.72, 14.5], [0.92, 5.55, 16.17], [0.92, 7.72, 16.39], [2.77, 5.85, 16.7], [0.92, 5.85, 18.52], [2.77, 3.98, 18.82], [2.77, 6.15, 19.05], [2.77, 5.99, 20.71], [0.92, 4.04, 21.31], [0.89, 4.22, 22.95], [0.94, 5.97, 23.19], [2.73, 3.96, 23.55], [1.05, 7.89, 25.33], [2.8, 5.84, 25.79], [2.96, 7.58, 25.79], [3.44, 7.64, 27.7], [0.92, 7.92, 7.68], [0.92, 8.09, 9.33], [0.92, 9.82, 9.55], [2.76, 7.79, 9.87], [0.92, 0.0, 11.71], [2.76, 9.68, 12.01], [2.76, 11.41, 12.24], [2.77, 11.57, 13.9], [0.92, 9.62, 14.5], [0.92, 9.45, 16.17], [0.92, 11.62, 16.39], [2.77, 9.75, 16.7], [0.92, 9.75, 18.52], [2.77, 7.89, 18.82], [2.77, 10.05, 19.05], [2.77, 9.89, 20.71], [0.92, 7.94, 21.31], [0.99, 8.1, 22.97], [0.95, 9.84, 23.19], [2.85, 7.84, 23.65], [0.85, 11.68, 25.3], [2.8, 9.68, 26.01], [2.66, 11.46, 25.8], [2.38, 0.17, 27.5], [1.91, 6.31, 42.69], [0.07, 4.36, 42.72], [1.91, 2.85, 41.88], [0.07, 6.29, 41.51], [0.07, 3.94, 40.31], [1.92, 5.18, 40.32], [1.91, 7.54, 40.32], [0.07, 6.33, 39.09], [1.91, 2.9, 38.95], [0.07, 4.32, 37.94], [1.92, 6.0, 37.75], [0.07, 7.42, 36.75], [1.91, 4.0, 36.59], [1.91, 6.38, 35.36], [0.07, 5.09, 35.36], [0.07, 2.78, 35.36], [1.92, 4.01, 34.16], [0.07, 7.41, 33.95], [1.92, 5.99, 32.98], [0.09, 4.3, 32.77], [1.94, 2.89, 31.75], [0.08, 6.32, 31.62], [0.1, 3.97, 30.5], [1.92, 5.23, 30.24], [1.85, 7.55, 30.35], [3.68, 6.34, 29.18], [2.0, 3.03, 28.97], [0.06, 0.46, 42.69], [1.91, 10.21, 42.72], [0.07, 8.7, 41.88], [1.91, 0.44, 41.51], [1.91, 9.79, 40.31], [0.07, 11.03, 40.32], [0.07, 1.69, 40.32], [1.91, 0.48, 39.09], [0.07, 8.76, 38.95], [1.91, 10.17, 37.94], [0.07, 0.15, 37.75], [1.91, 1.57, 36.75], [0.07, 9.85, 36.59], [0.07, 0.53, 35.36], [1.91, 10.94, 35.36], [1.91, 8.63, 35.36], [0.06, 9.85, 34.15], [1.91, 1.56, 33.94], [0.06, 0.14, 32.97], [1.9, 10.16, 32.76], [0.04, 8.76, 31.77], [1.89, 0.46, 31.63], [1.89, 9.78, 30.43], [0.08, 11.1, 30.3], [0.15, 1.73, 30.17], [2.03, 0.49, 29.21], [3.66, 8.89, 28.96]], "relaxed_positions_A": [[0.92, 0.11, 7.68], [0.92, 0.28, 9.33], [0.92, 2.02, 9.55], [2.76, 11.69, 9.87], [0.92, 3.9, 11.71], [2.76, 1.88, 12.01], [2.76, 3.61, 12.24], [2.77, 3.77, 13.9], [0.92, 1.82, 14.5], [0.92, 1.65, 16.17], [0.92, 3.82, 16.39], [2.77, 1.95, 16.7], [0.92, 1.95, 18.52], [2.77, 0.08, 18.82], [2.77, 2.25, 19.05], [2.77, 2.08, 20.71], [0.92, 0.13, 21.31], [0.9, 0.28, 22.97], [0.9, 2.05, 23.18], [2.74, 11.74, 23.57], [0.88, 3.97, 25.25], [2.75, 2.0, 25.64], [2.73, 3.78, 25.73], [2.45, 3.85, 27.51], [0.92, 4.01, 7.68], [0.92, 4.18, 9.33], [0.92, 5.92, 9.55], [2.76, 3.89, 9.87], [0.92, 7.8, 11.71], [2.76, 5.78, 12.01], [2.76, 7.51, 12.24], [2.77, 7.67, 13.9], [0.92, 5.72, 14.5], [0.92, 5.55, 16.17], [0.92, 7.72, 16.39], [2.77, 5.85, 16.7], [0.92, 5.85, 18.52], [2.77, 3.98, 18.82], [2.77, 6.15, 19.05], [2.77, 5.99, 20.71], [0.92, 4.04, 21.31], [0.9, 4.2, 22.96], [0.94, 5.96, 23.18], [2.74, 4.0, 23.57], [1.04, 7.87, 25.35], [2.8, 5.91, 25.84], [2.93, 7.73, 25.84], [3.33, 7.7, 27.76], [0.92, 7.92, 7.68], [0.92, 8.09, 9.33], [0.92, 9.82, 9.55], [2.76, 7.79, 9.87], [0.92, 0.0, 11.71], [2.76, 9.68, 12.01], [2.76, 11.41, 12.24], [2.77, 11.57, 13.9], [0.92, 9.62, 14.5], [0.92, 9.45, 16.17], [0.92, 11.62, 16.39], [2.77, 9.75, 16.7], [0.92, 9.75, 18.52], [2.77, 7.89, 18.82], [2.77, 10.05, 19.05], [2.77, 9.89, 20.71], [0.92, 7.94, 21.31], [0.98, 8.07, 22.97], [0.95, 9.83, 23.18], [2.84, 7.87, 23.64], [0.87, 11.68, 25.28], [2.81, 9.71, 25.96], [2.7, 11.6, 25.82], [2.42, 0.19, 27.55], [1.83, 6.34, 42.74], [-0.01, 4.38, 42.78], [1.83, 2.87, 41.93], [-0.01, 6.32, 41.56], [-0.0, 3.97, 40.37], [1.84, 5.21, 40.37], [1.83, 7.56, 40.38], [-0.01, 6.35, 39.14], [1.84, 2.93, 39.0], [-0.01, 4.34, 37.99], [1.84, 6.03, 37.8], [-0.01, 7.44, 36.8], [1.84, 4.02, 36.64], [1.83, 6.4, 35.41], [-0.01, 5.11, 35.41], [-0.01, 2.8, 35.41], [1.84, 4.05, 34.18], [-0.0, 7.46, 33.99], [1.84, 6.02, 33.0], [0.01, 4.35, 32.8], [1.87, 2.94, 31.79], [-0.0, 6.38, 31.64], [0.03, 4.03, 30.52], [1.84, 5.25, 30.3], [1.8, 7.59, 30.46], [3.56, 6.38, 29.17], [1.94, 3.06, 29.0], [-0.01, 0.48, 42.74], [1.83, 10.24, 42.78], [-0.01, 8.73, 41.93], [1.83, 0.46, 41.56], [1.84, 9.82, 40.37], [-0.0, 11.06, 40.37], [-0.01, 1.71, 40.38], [1.84, 0.5, 39.14], [-0.01, 8.78, 39.0], [1.84, 10.19, 37.99], [-0.0, 0.17, 37.8], [1.84, 1.59, 36.8], [-0.01, 9.88, 36.64], [-0.01, 0.55, 35.41], [1.84, 10.96, 35.41], [1.84, 8.66, 35.41], [-0.01, 9.89, 34.18], [1.83, 1.61, 33.98], [-0.02, 0.17, 33.0], [1.83, 10.21, 32.8], [-0.03, 8.81, 31.81], [1.82, 0.51, 31.65], [1.81, 9.82, 30.45], [0.0, 11.15, 30.35], [0.07, 1.8, 30.24], [1.99, 0.53, 29.2], [3.61, 8.97, 29.0]], "largest_force_eV_per_A": 0.056}, "notes_on_the_results": {"warnings": ["The Fermi level has reached r²SCAN's own conduction band, whose carriers hold it back, so the barriers are less sure. The edges are read just behind the relaxed atoms."]}, "run_times": ["structure search with the learned potential PET-MAD and D3 (126 atoms): 301 s on 16 vCPUs (Intel Xeon).", "r²SCAN+rVV10 potentials and edges of a bulk crystal in our DFT code (16 atoms): 6 s on 16 vCPUs (AMD EPYC).", "HSE06 band edges of a bulk crystal in our DFT code (16 atoms): 13 s on 16 vCPUs (Intel Xeon).", "r²SCAN+rVV10 relaxation of a slab in our DFT code, 7 runs (54 to 126 atoms): 121 to 1,369 s each on 16 vCPUs (Intel Xeon).", "r²SCAN+rVV10 single point of a slab in our DFT code, 7 runs (54 to 126 atoms): 72 to 881 s each on 16 vCPUs (AMD EPYC, Intel Xeon)."]}